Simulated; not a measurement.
{"material": "Cm AlGa₃N₄(010) [wurtzite (11-20)] on I4/mmm BaO₂(001)", "family": "junctions of semiconductors and insulators", "design": {"substrate": "BaO2", "film": "AlGa3N4", "fit": 1}, "method": "One abrupt interface between two stoichiometric slabs in vacuum, at 0 K, with the film strained to the substrate. Indices are on the axes of each space group's standard setting. Each crystal was relaxed beforehand in r²SCAN+rVV10 in VASP. The learned potential PET-MAD ranked its faces and endings, and with D3 chose the arrangement, and but for magnetic metals and some other magnets set the film's thinning and inner displacements and each slab's far face, which DFT holds as they are. r²SCAN+rVV10 in our DFT code (PAW, 480 eV, dipole correction) relaxed up to 6 Å on each side of the interface, and the same atoms of each slab alone, for up to three pairs of endings. The values are those of the pair with the highest work of separation less the cost of its two cuts, which is the potential's less what the bare slabs gain in DFT. Band edges are those of the unstrained bulk crystals in HSE06, plus any spin–orbit shift from r²SCAN in VASP, lined up by the atoms' potentials in each slab's middle, and followed to the interface along any field there.", "check_against_measurements": {"summary": "The valence offsets were compared with published measurements on 103 pairs, whatever face was measured, and the conduction offsets on 40, many of them derived from measured gaps. They were 0.91 and 0.93 eV off (root mean square). Half of the valence offsets were within 0.38 eV, but 19 missed by over 1 eV, and the worst by 3.9 eV. Sorted afterwards, those with a face that is said to be made neutral by a partly filled plane, or with a warning of a field, did no better than predicting no change, and those with a gap of over 6 eV were about 1.2 eV off. The work and the dipole are unchecked. About a fifth of the library was added after this comparison: most of its magnets, ordered alloys and semimetals, every crystal of over 24 atoms, and those with Pr, Nd or a noble gas.", "properties": {"valence offset": {"bar": "missed, with a mean error in a change of 0.92 eV, against a bar of 0.35 and 1.76 for predicting no change", "least_change_taken_as_resolved": "0.95 eV"}, "conduction offset": {"bar": "missed, with a mean error in a change of 0.70 eV, against a bar of 0.35 and 1.42 for predicting no change", "least_change_taken_as_resolved": "0.95 eV"}}}, "known_limit": "Our DFT code often warns that a k-mesh, which is shifted off Γ, lacks the crystal's symmetry. For 107 bulk crystals with that warning, the HSE06 gaps were within 0.1 eV of VASP's. Its effect on the slabs is untested.", "warnings": ["AlGa₃N₄ is a small ordered cell, which stands for a crystal whose mixed atoms are usually disordered. Its gap and band edges may differ from a random one's by a few tenths of an eV.", "Nothing tests how far the two crystals would react in time, or whether this interface could be grown. Other faces, endings or oxygen contents can give very different values."], "substrate": {"formula": "BaO2", "space_group": "I4/mmm", "lattice_lengths_A": [3.79, 3.79, 6.813], "face": "(001)", "cells_in_the_ending": 1, "outer_planes_before_relaxing": "O, Ba at 0.7 Å, O at 1.5 Å", "on_the_relaxed_bare_face": "each element's outermost atom lies at a depth of 0.0 Å for O and 0.8 Å for Ba", "hse06_gap_eV": 3.86, "r2scan_rvv10_gap_without_spin_orbit_coupling_eV": 2.68, "spin_orbit_coupling_included": true, "bare_ionisation_energy_eV": 5.53, "bare_electron_affinity_eV": 1.68}, "film": {"formula": "AlGa3N4", "space_group": "Cm", "lattice_lengths_A": [11.642, 3.161, 5.475], "face": "(010)", "cells_in_the_ending": 1, "outer_planes_before_relaxing": "AlGa₃N₄, AlGa₃N₄ at 1.6 Å", "on_the_relaxed_bare_face": "each element's outermost atom lies at a depth of 0.0 Å for N, 0.2 Å for Ga and 0.3 Å for Al", "note": "The lattice lengths are the unstrained crystal's, and the bare levels the strained film's.", "hse06_gap_eV": 3.73, "r2scan_rvv10_gap_without_spin_orbit_coupling_eV": 2.87, "spin_orbit_coupling_included": true, "bare_ionisation_energy_eV": 6.73, "bare_electron_affinity_eV": 2.99}, "fit": "1 cell of AlGa₃N₄(010) on 4 of BaO₂(001), with [001] along [110], in 57.5 Å² and 168 atoms; the film is strained by +4.3% and −2.1% in the plane and −0.2% along its normal", "values": {"valence_offset_eV": 1.18, "conduction_offset_eV": 1.06, "work_of_separation_J_per_m2": 1.49, "shortest_distance_across_A": 1.89, "interface_dipole_eV": 2.38, "alignment": "staggered (type II), with the lower conduction edge in BaO₂ and the higher valence edge in AlGa₃N₄"}, "standard_errors": {}, "definitions": {"valence_offset_eV": "The film's valence edge less the substrate's.", "conduction_offset_eV": "The film's conduction edge less the substrate's.", "work_of_separation_J_per_m2": "The energy to part the interface into two relaxed slabs, with the film still strained.", "shortest_distance_across_A": "The shortest distance between an atom of the substrate and one of the film.", "interface_dipole_eV": "How far joining raises the film's levels against the substrate's, from where a common vacuum level puts them."}, "search": ["the learned potential PET-MAD, with D3's dispersion, relaxed 32 placings, and has a work of separation of 1.46 J/m² for this one", "BaO₂ ends, before relaxing and in one cell of its face, in O, Ba at 0.7 Å, O at 1.5 Å", "AlGa₃N₄ ends, before relaxing and in one cell of its face, in AlGa₃N₄, AlGa₃N₄ at 1.6 Å", "AlGa₃N₄'s indices are on its ordered cell's axes, and its (010) is the (11-20) face of its parent wurtzite"], "other_endings": [], "bonding": "shortest distance across 1.89 Å (Al–O, the film's atom first); contacts within 1.17 times their covalent radii and 0.7 Å of both atoms' shortest: Al–O 1.7 per nm² at 1.89 Å, Ga–O 5.2 per nm² at 2.10–2.12 Å, N–Ba 7.0 per nm² at 2.63–2.68 Å", "structure": {"cell_A": [[3.79, 3.79, 0.0], [-7.581, 7.581, 0.0], [0.0, 0.0, 51.2]], "symbols": "O Ba O O Ba O O Ba O O Ba O O Ba O O Ba O O Ba O O Ba O O Ba O O Ba O O Ba O O Ba O O Ba O O Ba O O Ba O O Ba O O Ba O O Ba O O Ba O O Ba O O Ba O O Ba O O Ba O O Ba O Ga Ga Ga Al N N N N Ga Ga Ga Al N N N N Ga Ga Ga Al N N N N Ga Ga Ga Al N N N N Ga Ga Ga Al N N N N Ga Ga Ga Al N N N N Ga Ga Ga Al N N N N Ga Ga Ga Al N N N N Ga Ga Ga Al N N N N Ga Ga Ga Al N N N N Ga Ga Ga Al N N N N Ga Ga Ga Al N N N N", "substrate_atoms": 72, "positions_from_the_learned_potential_A": [[-0.0, 7.57, 6.77], [-1.9, 5.67, 7.53], [-0.01, 7.57, 8.27], [-1.9, 5.69, 10.17], [-0.0, 7.57, 10.91], [-1.9, 5.69, 11.65], [-0.0, 7.58, 13.57], [-1.9, 5.69, 14.31], [-3.79, 3.79, 15.06], [-1.9, 5.69, 16.97], [-3.79, 3.79, 17.72], [-1.9, 5.69, 18.46], [-0.0, 7.58, 20.38], [-1.89, 5.68, 21.06], [-3.79, 3.79, 21.87], [-1.89, 5.8, 24.18], [-3.78, 3.87, 24.53], [-1.97, 5.34, 25.59], [-3.79, 7.57, 6.77], [-1.9, 9.46, 7.53], [-3.8, 7.57, 8.27], [-1.9, 9.48, 10.17], [-3.79, 7.57, 10.91], [-5.69, 5.69, 11.65], [-3.79, 7.58, 13.57], [-5.69, 5.69, 14.31], [-3.79, 7.58, 15.06], [-1.9, 9.48, 16.97], [-3.79, 7.58, 17.72], [-5.69, 5.69, 18.46], [-3.79, 7.58, 20.38], [-1.9, 9.48, 21.1], [-3.77, 7.57, 21.87], [-1.96, 9.49, 23.9], [-3.85, 7.63, 24.51], [-5.45, 5.78, 25.37], [-3.79, 11.36, 6.77], [-5.69, 9.46, 7.53], [-3.8, 11.36, 8.27], [1.89, 1.9, 10.17], [-3.79, 11.36, 10.91], [1.9, 1.9, 11.65], [3.79, 3.79, 13.57], [1.9, 1.9, 14.31], [0.0, 0.0, 15.06], [1.9, 1.9, 16.97], [0.0, 0.0, 17.72], [1.9, 1.9, 18.46], [3.79, 3.79, 20.38], [-5.69, 9.47, 21.1], [-3.79, 11.37, 21.87], [1.87, 1.98, 23.91], [-0.01, 0.02, 24.54], [-5.75, 9.24, 25.38], [-0.0, 3.78, 6.77], [1.89, 5.67, 7.53], [-0.01, 3.78, 8.27], [1.89, 5.69, 10.17], [-0.0, 3.78, 10.91], [-1.9, 1.9, 11.65], [-0.0, 3.79, 13.57], [-1.9, 1.9, 14.31], [0.0, 3.79, 15.06], [1.9, 5.69, 16.97], [0.0, 3.79, 17.72], [-1.9, 1.9, 18.46], [-0.0, 3.79, 20.38], [1.9, 5.68, 21.1], [-0.01, 3.81, 21.87], [1.81, 5.72, 23.95], [-0.03, 3.79, 24.53], [-1.62, 1.93, 25.4], [-0.83, 3.7, 44.19], [-3.74, 4.59, 44.18], [-4.6, 7.5, 44.19], [0.08, 0.79, 44.16], [-1.98, 5.14, 44.33], [-5.16, 5.74, 44.43], [-5.78, 8.89, 44.38], [-1.29, 1.92, 44.38], [-2.51, 9.41, 42.88], [1.94, 2.48, 42.87], [1.3, 5.62, 42.88], [-1.84, 6.26, 42.85], [-3.89, 10.87, 42.82], [0.52, 3.87, 42.84], [-0.13, 7.02, 42.83], [-3.23, 7.62, 42.84], [-0.61, 3.75, 41.23], [-3.76, 4.37, 41.23], [-4.38, 7.53, 41.23], [0.04, 0.58, 41.22], [-1.99, 5.2, 41.24], [-5.18, 5.77, 41.26], [-5.81, 8.93, 41.25], [-1.35, 1.95, 41.25], [-2.5, 9.44, 39.67], [1.93, 2.47, 39.67], [1.31, 5.64, 39.67], [-1.86, 6.26, 39.67], [-3.89, 10.88, 39.67], [0.52, 3.88, 39.67], [-0.13, 7.02, 39.67], [-3.23, 7.64, 39.67], [-0.6, 3.75, 38.1], [-3.76, 4.36, 38.1], [-4.37, 7.53, 38.1], [0.04, 0.57, 38.1], [-1.99, 5.2, 38.1], [-5.16, 5.77, 38.1], [-5.82, 8.92, 38.1], [-1.34, 1.95, 38.1], [-2.5, 9.44, 36.52], [1.93, 2.47, 36.52], [1.31, 5.64, 36.52], [-1.86, 6.26, 36.52], [-3.89, 10.88, 36.52], [0.52, 3.88, 36.52], [-0.13, 7.02, 36.52], [-3.23, 7.64, 36.52], [-0.6, 3.75, 34.94], [-3.76, 4.36, 34.94], [-4.37, 7.53, 34.94], [0.04, 0.57, 34.94], [-1.99, 5.2, 34.94], [-5.16, 5.77, 34.94], [-5.82, 8.92, 34.94], [-1.34, 1.95, 34.94], [-2.5, 9.44, 33.36], [1.93, 2.47, 33.36], [1.31, 5.64, 33.36], [-1.86, 6.26, 33.36], [-3.89, 10.88, 33.36], [0.52, 3.88, 33.36], [-0.13, 7.02, 33.36], [-3.23, 7.64, 33.36], [-0.61, 3.75, 31.79], [-3.76, 4.37, 31.79], [-4.37, 7.53, 31.78], [0.04, 0.58, 31.79], [-2.0, 5.2, 31.8], [-5.16, 5.77, 31.79], [-5.81, 8.92, 31.79], [-1.34, 1.95, 31.79], [-2.5, 9.43, 30.22], [1.93, 2.48, 30.23], [1.3, 5.63, 30.22], [-1.86, 6.26, 30.22], [-3.89, 10.89, 30.24], [0.51, 3.87, 30.22], [-0.13, 7.02, 30.23], [-3.23, 7.63, 30.22], [-0.62, 3.74, 28.62], [-3.76, 4.36, 28.62], [-4.37, 7.52, 28.61], [0.05, 0.57, 28.63], [-2.0, 5.18, 28.65], [-5.15, 5.77, 28.63], [-5.81, 8.91, 28.64], [-1.33, 1.94, 28.63], [-2.64, 9.4, 27.2], [1.94, 2.62, 27.22], [1.17, 5.63, 27.2], [-1.84, 6.34, 27.17], [-3.87, 10.83, 27.17], [0.53, 3.86, 27.11], [-0.13, 7.0, 27.12], [-3.19, 7.61, 27.11]], "relaxed_positions_A": [[-0.0, 7.57, 6.77], [-1.9, 5.67, 7.53], [-0.01, 7.57, 8.27], [-1.9, 5.69, 10.17], [-0.0, 7.57, 10.91], [-1.9, 5.69, 11.65], [0.0, 7.58, 13.57], [-1.9, 5.69, 14.31], [-3.79, 3.79, 15.06], [-1.9, 5.69, 16.97], [-3.79, 3.79, 17.72], [-1.9, 5.69, 18.46], [0.0, 7.58, 20.38], [-1.89, 5.68, 21.11], [-3.79, 3.79, 21.86], [-1.9, 5.8, 24.14], [-3.78, 3.87, 24.54], [-1.96, 5.35, 25.57], [-3.79, 7.57, 6.77], [-1.9, 9.46, 7.53], [-3.8, 7.57, 8.27], [-1.9, 9.48, 10.17], [-3.79, 7.57, 10.91], [-5.69, 5.69, 11.65], [-3.79, 7.58, 13.57], [-5.69, 5.69, 14.31], [-3.79, 7.58, 15.06], [-1.9, 9.48, 16.97], [-3.79, 7.58, 17.72], [-5.69, 5.69, 18.46], [-3.79, 7.58, 20.38], [-1.9, 9.48, 21.14], [-3.77, 7.57, 21.86], [-1.96, 9.5, 23.86], [-3.85, 7.63, 24.52], [-5.48, 5.77, 25.33], [-3.79, 11.36, 6.77], [-5.69, 9.46, 7.53], [-3.8, 11.36, 8.27], [1.89, 1.9, 10.17], [-3.79, 11.36, 10.91], [1.9, 1.9, 11.65], [3.79, 3.79, 13.57], [1.9, 1.9, 14.31], [0.0, 0.0, 15.06], [1.9, 1.9, 16.97], [0.0, 0.0, 17.72], [1.9, 1.9, 18.46], [3.79, 3.79, 20.38], [-5.69, 9.47, 21.14], [-3.79, 11.37, 21.86], [1.86, 1.97, 23.87], [-0.01, 0.02, 24.54], [-5.74, 9.27, 25.34], [-0.0, 3.78, 6.77], [1.89, 5.67, 7.53], [-0.01, 3.78, 8.27], [1.89, 5.69, 10.17], [-0.0, 3.78, 10.91], [-1.9, 1.9, 11.65], [0.0, 3.79, 13.57], [-1.9, 1.9, 14.31], [0.0, 3.79, 15.06], [1.9, 5.69, 16.97], [0.0, 3.79, 17.72], [-1.9, 1.9, 18.46], [0.0, 3.79, 20.38], [1.9, 5.68, 21.15], [-0.02, 3.81, 21.86], [1.82, 5.72, 23.89], [-0.03, 3.8, 24.54], [-1.65, 1.92, 25.35], [-0.83, 3.7, 44.2], [-3.74, 4.59, 44.19], [-4.6, 7.49, 44.2], [0.09, 0.79, 44.17], [-1.98, 5.13, 44.34], [-5.16, 5.74, 44.44], [-5.78, 8.89, 44.39], [-1.29, 1.92, 44.39], [-2.51, 9.41, 42.89], [1.94, 2.48, 42.88], [1.3, 5.62, 42.89], [-1.84, 6.26, 42.86], [-3.89, 10.87, 42.83], [0.52, 3.87, 42.85], [-0.13, 7.02, 42.84], [-3.23, 7.62, 42.85], [-0.61, 3.75, 41.24], [-3.76, 4.37, 41.24], [-4.38, 7.53, 41.24], [0.04, 0.58, 41.23], [-1.99, 5.2, 41.25], [-5.18, 5.77, 41.27], [-5.81, 8.92, 41.26], [-1.35, 1.95, 41.26], [-2.5, 9.44, 39.68], [1.93, 2.47, 39.68], [1.31, 5.64, 39.68], [-1.86, 6.26, 39.68], [-3.89, 10.88, 39.68], [0.52, 3.87, 39.68], [-0.13, 7.02, 39.68], [-3.23, 7.64, 39.68], [-0.6, 3.75, 38.11], [-3.76, 4.36, 38.11], [-4.37, 7.53, 38.11], [0.04, 0.57, 38.11], [-1.99, 5.2, 38.11], [-5.16, 5.77, 38.11], [-5.82, 8.92, 38.11], [-1.34, 1.95, 38.11], [-2.5, 9.44, 36.53], [1.93, 2.47, 36.53], [1.31, 5.64, 36.53], [-1.86, 6.26, 36.53], [-3.89, 10.88, 36.53], [0.52, 3.87, 36.53], [-0.13, 7.02, 36.53], [-3.23, 7.64, 36.53], [-0.6, 3.75, 34.95], [-3.76, 4.36, 34.95], [-4.37, 7.53, 34.95], [0.04, 0.57, 34.95], [-1.99, 5.2, 34.95], [-5.16, 5.77, 34.95], [-5.82, 8.92, 34.95], [-1.34, 1.95, 34.95], [-2.5, 9.44, 33.37], [1.93, 2.47, 33.37], [1.31, 5.64, 33.37], [-1.86, 6.26, 33.37], [-3.89, 10.88, 33.37], [0.52, 3.87, 33.37], [-0.13, 7.02, 33.37], [-3.23, 7.64, 33.37], [-0.61, 3.75, 31.8], [-3.76, 4.36, 31.8], [-4.37, 7.53, 31.79], [0.04, 0.57, 31.8], [-2.0, 5.2, 31.8], [-5.17, 5.77, 31.79], [-5.81, 8.91, 31.8], [-1.34, 1.95, 31.8], [-2.5, 9.43, 30.23], [1.93, 2.48, 30.23], [1.31, 5.63, 30.23], [-1.86, 6.26, 30.23], [-3.89, 10.89, 30.24], [0.51, 3.87, 30.23], [-0.13, 7.02, 30.23], [-3.24, 7.63, 30.22], [-0.62, 3.74, 28.63], [-3.76, 4.36, 28.62], [-4.36, 7.52, 28.61], [0.05, 0.57, 28.64], [-2.0, 5.18, 28.65], [-5.16, 5.77, 28.63], [-5.81, 8.9, 28.64], [-1.33, 1.94, 28.63], [-2.64, 9.4, 27.22], [1.93, 2.63, 27.24], [1.16, 5.64, 27.21], [-1.85, 6.34, 27.17], [-3.88, 10.83, 27.16], [0.53, 3.86, 27.11], [-0.13, 7.0, 27.11], [-3.2, 7.61, 27.1]], "largest_force_eV_per_A": 0.023}, "run_times": ["structure search with the learned potential PET-MAD and D3 (168 atoms): 326 s on 16 vCPUs (AMD EPYC).", "r²SCAN+rVV10 potentials and edges of a bulk crystal in our DFT code, 2 runs (3 to 8 atoms): 4 to 8 s each on 16 vCPUs (Intel Xeon).", "HSE06 band edges of a bulk crystal in our DFT code, 2 runs (3 to 8 atoms): 8 to 14 s each on 16 vCPUs (AMD EPYC, Intel Xeon).", "r²SCAN+rVV10 relaxation of a slab in our DFT code, 3 runs (72 to 168 atoms): 65 to 1,006 s each on 16 vCPUs (Intel Xeon).", "r²SCAN+rVV10 single point of a slab in our DFT code, 3 runs (72 to 168 atoms): 33 to 171 s each on 16 vCPUs (Intel Xeon)."]}